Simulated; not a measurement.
{"material": "R3m ZrCl₂(0001) on R-3m NaInSe₂(10-14)", "family": "junctions of semiconductors and insulators", "design": {"substrate": "NaInSe2", "film": "ZrCl2", "fit": 1}, "method": "One abrupt interface between two stoichiometric slabs in vacuum, at 0 K, with the film strained to the substrate. Indices are on the axes of each space group's standard setting. Each crystal was relaxed beforehand in r²SCAN+rVV10 in VASP. The learned potential PET-MAD ranked its faces and endings, and with D3 chose the arrangement, and but for magnetic metals and some other magnets set the film's thinning and inner displacements and each slab's far face, which DFT holds as they are. r²SCAN+rVV10 in our DFT code (PAW, 480 eV, dipole correction) relaxed up to 6 Å on each side of the interface, and the same atoms of each slab alone, for up to three pairs of endings. The values are those of the pair with the highest work of separation less the cost of its two cuts, which is the potential's less what the bare slabs gain in DFT. Band edges are those of the unstrained bulk crystals in HSE06, plus any spin–orbit shift from r²SCAN in VASP, lined up by the atoms' potentials in each slab's middle, and followed to the interface along any field there.", "check_against_measurements": {"summary": "The valence offsets were compared with published measurements on 103 pairs, whatever face was measured, and the conduction offsets on 40, many of them derived from measured gaps. They were 0.91 and 0.93 eV off (root mean square). Half of the valence offsets were within 0.38 eV, but 19 missed by over 1 eV, and the worst by 3.9 eV. Sorted afterwards, those with a face that is said to be made neutral by a partly filled plane, or with a warning of a field, did no better than predicting no change, and those with a gap of over 6 eV were about 1.2 eV off. The work and the dipole are unchecked. About a fifth of the library was added after this comparison: most of its magnets, ordered alloys and semimetals, every crystal of over 24 atoms, and those with Pr, Nd or a noble gas.", "properties": {"valence offset": {"bar": "missed, with a mean error in a change of 0.92 eV, against a bar of 0.35 and 1.76 for predicting no change", "least_change_taken_as_resolved": "0.95 eV"}, "conduction offset": {"bar": "missed, with a mean error in a change of 0.70 eV, against a bar of 0.35 and 1.42 for predicting no change", "least_change_taken_as_resolved": "0.95 eV"}}}, "known_limit": "Our DFT code often warns that a k-mesh, which is shifted off Γ, lacks the crystal's symmetry. For 107 bulk crystals with that warning, the HSE06 gaps were within 0.1 eV of VASP's. Its effect on the slabs is untested.", "warnings": ["Nothing tests how far the two crystals would react in time, or whether this interface could be grown. Other faces, endings or oxygen contents can give very different values."], "substrate": {"formula": "NaInSe2", "space_group": "R-3m", "lattice_lengths_A": [3.979, 3.979, 20.692], "face": "(10-14)", "cells_in_the_ending": 1, "outer_planes_before_relaxing": "NaInSe₂, NaInSe₂ at 3.0 Å", "on_the_relaxed_bare_face": "each element's outermost atom lies at a depth of 0.0 Å for Se, 0.2 Å for Na and 0.5 Å for In", "hse06_gap_eV": 1.78, "r2scan_rvv10_gap_without_spin_orbit_coupling_eV": 1.46, "spin_orbit_coupling_included": true, "bare_ionisation_energy_eV": 5.6, "bare_electron_affinity_eV": 3.82}, "film": {"formula": "ZrCl2", "space_group": "R3m", "lattice_lengths_A": [3.389, 3.389, 19.423], "face": "(0001)", "cells_in_the_ending": 1, "outer_planes_before_relaxing": "Cl, Zr at 1.7 Å", "on_the_relaxed_bare_face": "each element's outermost atom lies at a depth of 0.0 Å for Cl and 1.7 Å for Zr", "note": "The lattice lengths are the unstrained crystal's, and the bare levels the strained film's.", "hse06_gap_eV": 1.37, "r2scan_rvv10_gap_without_spin_orbit_coupling_eV": 1.02, "spin_orbit_coupling_included": true, "bare_ionisation_energy_eV": 4.35, "bare_electron_affinity_eV": 2.98}, "fit": "10 cells of ZrCl₂(0001) on 3 of NaInSe₂(10-14), with [41-50] along [3-2-1-1], in 98.9 Å² and 216 atoms; the film is strained by +2.6% and −3.0% in the plane and +0.4% along its normal", "values": {"valence_offset_eV": 1.09, "conduction_offset_eV": 0.67, "work_of_separation_J_per_m2": 0.24, "shortest_distance_across_A": 3.57, "interface_dipole_eV": -0.17, "alignment": "staggered (type II), with the lower conduction edge in NaInSe₂ and the higher valence edge in ZrCl₂"}, "standard_errors": {}, "definitions": {"valence_offset_eV": "The film's valence edge less the substrate's.", "conduction_offset_eV": "The film's conduction edge less the substrate's.", "work_of_separation_J_per_m2": "The energy to part the interface into two relaxed slabs, with the film still strained.", "shortest_distance_across_A": "The shortest distance between an atom of the substrate and one of the film.", "interface_dipole_eV": "How far joining raises the film's levels against the substrate's, from where a common vacuum level puts them."}, "search": ["the learned potential PET-MAD, with D3's dispersion, relaxed 32 placings, and has a work of separation of 0.23 J/m² for this one", "NaInSe₂ ends, before relaxing and in one cell of its face, in NaInSe₂, NaInSe₂ at 3.0 Å", "ZrCl₂ ends, before relaxing and in one cell of its face, in Cl, Zr at 1.7 Å"], "other_endings": [], "bonding": "shortest distance across 3.57 Å (Cl–Se, the film's atom first); contacts within 1.17 times their covalent radii and 0.7 Å of both atoms' shortest: none", "structure": {"cell_A": [[3.979, 8.288, 0.0], [-7.959, 8.288, 0.0], [0.0, 0.0, 60.48]], "symbols": "Se Na In Se Se Na In Se Se Na In Se Se Na In Se Se Na In Se Se Na In Se Se Na In Se Se Na In Se Se Na In Se Se Na In Se Se Na In Se Se Na In Se Se Na In Se Se Na In Se Se Na In Se Se Na In Se Se Na In Se Se Na In Se Se Na In Se Se Na In Se Se Na In Se Se Na In Se Se Na In Se Se Na In Se Cl Zr Cl Cl Zr Cl Cl Zr Cl Cl Zr Cl Cl Zr Cl Cl Zr Cl Cl Zr Cl Cl Zr Cl Cl Zr Cl Cl Zr Cl Cl Zr Cl Cl Zr Cl Cl Zr Cl Cl Zr Cl Cl Zr Cl Cl Zr Cl Cl Zr Cl Cl Zr Cl Cl Zr Cl Cl Zr Cl Cl Zr Cl Cl Zr Cl Cl Zr Cl Cl Zr Cl Cl Zr Cl Cl Zr Cl Cl Zr Cl Cl Zr Cl Cl Zr Cl Cl Zr Cl Cl Zr Cl Cl Zr Cl Cl Zr Cl Cl Zr Cl Cl Zr Cl Cl Zr Cl Cl Zr Cl Cl Zr Cl Cl Zr Cl Cl Zr Cl", "substrate_atoms": 96, "positions_from_the_learned_potential_A": [[-3.97, 13.7, 6.93], [-1.98, 11.42, 7.14], [-5.96, 7.16, 7.43], [-0.0, 9.11, 7.26], [-5.97, 7.31, 10.08], [-3.98, 13.37, 9.96], [-3.98, 9.25, 10.02], [-1.99, 11.15, 10.13], [-3.98, 9.24, 12.81], [-5.97, 7.02, 12.91], [-1.99, 11.17, 12.91], [-3.98, 4.8, 13.01], [-1.99, 11.15, 15.68], [-3.98, 8.93, 15.78], [-3.98, 13.08, 15.78], [-5.97, 6.71, 15.87], [-3.98, 13.06, 18.55], [-1.99, 10.84, 18.64], [-5.97, 6.7, 18.64], [-0.0, 8.62, 18.74], [-5.97, 6.69, 21.41], [-3.98, 12.75, 21.51], [-3.98, 8.61, 21.51], [-1.99, 10.53, 21.61], [-3.98, 8.63, 24.31], [-5.97, 6.41, 24.45], [-1.99, 10.53, 24.41], [-3.98, 4.18, 24.34], [-2.01, 10.68, 27.19], [-3.99, 8.35, 27.27], [-3.99, 12.64, 26.98], [-1.99, 14.37, 27.47], [0.01, 5.41, 6.93], [-5.96, 11.42, 7.14], [1.99, 7.16, 7.43], [-3.98, 9.11, 7.26], [1.99, 7.31, 10.08], [0.0, 5.08, 9.96], [0.0, 0.97, 10.02], [-5.97, 11.15, 10.13], [0.0, 0.95, 12.81], [1.99, 7.02, 12.91], [-5.97, 11.17, 12.91], [-3.98, 13.09, 13.01], [-5.97, 11.15, 15.68], [0.0, 0.64, 15.78], [0.0, 4.79, 15.78], [1.99, 6.71, 15.87], [0.0, 4.78, 18.55], [-5.97, 10.84, 18.64], [1.99, 6.7, 18.64], [-3.98, 8.62, 18.74], [1.99, 6.69, 21.41], [0.0, 4.47, 21.51], [0.0, 0.32, 21.51], [-5.97, 10.53, 21.61], [-0.0, 0.33, 24.31], [1.98, 6.41, 24.45], [-5.97, 10.52, 24.4], [-3.98, 12.47, 24.34], [-5.97, 10.68, 27.18], [-0.0, 0.08, 27.28], [-0.01, 4.33, 26.97], [1.97, 6.1, 27.45], [-3.97, 5.41, 6.93], [-1.98, 3.14, 7.14], [-1.98, 7.16, 7.43], [-0.0, 0.83, 7.26], [-1.99, 7.31, 10.08], [-3.98, 5.08, 9.96], [0.0, 9.25, 10.02], [-1.99, 2.87, 10.13], [0.0, 9.24, 12.81], [-1.99, 7.02, 12.91], [-1.99, 2.88, 12.91], [-0.0, 4.8, 13.01], [-1.99, 2.87, 15.68], [0.0, 8.93, 15.78], [-3.98, 4.79, 15.78], [-1.99, 6.71, 15.87], [-3.98, 4.78, 18.55], [-1.99, 2.56, 18.64], [-1.99, 6.7, 18.64], [-0.0, 0.34, 18.74], [-1.99, 6.69, 21.41], [-3.98, 4.47, 21.51], [0.0, 8.61, 21.51], [-1.99, 2.25, 21.61], [-0.01, 8.63, 24.31], [-2.0, 6.41, 24.44], [-1.99, 2.23, 24.4], [-0.0, 4.18, 24.34], [-1.99, 2.38, 27.18], [-0.02, 8.36, 27.28], [-3.99, 4.32, 26.98], [-2.0, 6.07, 27.46], [2.05, 8.3, 53.55], [1.52, 6.39, 51.83], [2.05, 8.3, 50.11], [1.52, 6.4, 47.09], [0.2, 7.81, 45.37], [0.73, 9.72, 43.65], [0.2, 7.78, 40.59], [2.06, 8.36, 38.87], [0.2, 7.78, 37.15], [2.05, 8.38, 34.14], [1.53, 6.47, 32.42], [2.05, 8.37, 30.68], [-5.11, 13.27, 53.55], [-5.64, 11.36, 51.83], [-5.11, 13.27, 50.11], [-5.64, 11.38, 47.09], [0.99, 4.49, 45.37], [1.52, 6.4, 43.65], [0.99, 4.47, 40.59], [-5.11, 13.33, 38.87], [0.99, 4.47, 37.15], [-5.11, 13.34, 34.15], [-5.64, 11.44, 32.42], [-5.1, 13.34, 30.72], [0.46, 2.5, 53.55], [-0.07, 0.59, 51.83], [0.46, 2.5, 50.11], [-0.07, 0.6, 47.09], [-1.39, 2.01, 45.37], [-0.86, 3.91, 43.65], [-1.4, 1.98, 40.59], [0.46, 2.56, 38.87], [-1.4, 1.98, 37.15], [0.46, 2.58, 34.14], [-0.08, 0.67, 32.42], [0.46, 2.58, 30.69], [-1.93, 12.44, 53.55], [-2.46, 10.53, 51.83], [-1.93, 12.44, 50.11], [-2.46, 10.55, 47.09], [-3.78, 11.95, 45.37], [-3.25, 13.86, 43.65], [-3.78, 11.93, 40.59], [-1.92, 12.5, 38.87], [-3.78, 11.93, 37.15], [-1.93, 12.51, 34.14], [-2.46, 10.61, 32.41], [-1.93, 12.52, 30.7], [-4.32, 9.96, 53.55], [-4.84, 8.04, 51.83], [-4.32, 9.95, 50.11], [-4.84, 8.06, 47.09], [-6.17, 9.47, 45.37], [-5.64, 11.37, 43.65], [-6.17, 9.44, 40.59], [-4.31, 10.02, 38.87], [-6.17, 9.44, 37.15], [-4.31, 10.03, 34.14], [-4.85, 8.13, 32.42], [-4.32, 10.03, 30.69], [-6.7, 7.47, 53.55], [-3.25, 13.85, 51.83], [-6.7, 7.47, 50.11], [-3.25, 13.86, 47.09], [-4.58, 15.27, 45.37], [-0.07, 0.6, 43.65], [-4.58, 15.24, 40.59], [-6.7, 7.53, 38.87], [-4.58, 15.24, 37.15], [-6.71, 7.55, 34.14], [-3.25, 13.93, 32.43], [-6.71, 7.55, 30.7], [-1.13, 9.13, 53.55], [-1.66, 7.22, 51.83], [-1.13, 9.13, 50.11], [-1.66, 7.23, 47.09], [-2.99, 8.64, 45.37], [-2.46, 10.54, 43.65], [-2.99, 8.61, 40.59], [-1.13, 9.19, 38.87], [-2.99, 8.61, 37.15], [-1.13, 9.2, 34.13], [-1.66, 7.29, 32.41], [-1.13, 9.2, 30.68], [-3.52, 6.64, 53.55], [-4.05, 4.73, 51.83], [-3.52, 6.64, 50.11], [-4.05, 4.75, 47.09], [-5.37, 6.15, 45.37], [-4.84, 8.06, 43.65], [-5.38, 6.13, 40.59], [-3.52, 6.7, 38.87], [-5.38, 6.12, 37.15], [-3.52, 6.72, 34.14], [-4.05, 4.81, 32.41], [-3.53, 6.73, 30.7], [-0.34, 5.81, 53.55], [-0.86, 3.9, 51.83], [-0.34, 5.81, 50.11], [-0.87, 3.92, 47.09], [-2.19, 5.32, 45.37], [-1.66, 7.23, 43.65], [-2.19, 5.3, 40.59], [-0.33, 5.87, 38.87], [-2.19, 5.3, 37.15], [-0.34, 5.89, 34.14], [-0.87, 3.99, 32.41], [-0.33, 5.89, 30.71], [-2.72, 3.33, 53.55], [0.73, 9.7, 51.83], [-2.72, 3.32, 50.11], [0.73, 9.72, 47.09], [-0.6, 11.12, 45.37], [-4.05, 4.74, 43.65], [-0.6, 11.1, 40.59], [-2.72, 3.39, 38.87], [-0.6, 11.1, 37.15], [-2.73, 3.4, 34.13], [0.73, 9.79, 32.41], [-2.73, 3.41, 30.69]], "relaxed_positions_A": [[-3.97, 13.7, 6.93], [-1.98, 11.42, 7.14], [-5.96, 7.16, 7.43], [-0.0, 9.11, 7.26], [-5.97, 7.31, 10.08], [-3.98, 13.37, 9.96], [-3.98, 9.25, 10.02], [-1.99, 11.15, 10.13], [-3.98, 9.24, 12.81], [-5.97, 7.02, 12.91], [-1.99, 11.17, 12.91], [-3.98, 4.8, 13.01], [-1.99, 11.15, 15.68], [-3.98, 8.93, 15.78], [-3.98, 13.08, 15.78], [-5.97, 6.71, 15.87], [-3.98, 13.06, 18.55], [-1.99, 10.84, 18.64], [-5.97, 6.7, 18.64], [0.0, 8.62, 18.74], [-5.97, 6.69, 21.41], [-3.98, 12.75, 21.51], [-3.98, 8.61, 21.51], [-1.99, 10.53, 21.61], [-3.98, 8.62, 24.32], [-5.97, 6.41, 24.46], [-1.99, 10.52, 24.4], [-3.98, 4.18, 24.35], [-2.0, 10.66, 27.18], [-3.98, 8.35, 27.34], [-3.99, 12.62, 26.99], [-1.99, 14.35, 27.44], [0.01, 5.41, 6.93], [-5.96, 11.42, 7.14], [1.99, 7.16, 7.43], [-3.98, 9.11, 7.26], [1.99, 7.31, 10.08], [0.0, 5.08, 9.96], [0.0, 0.97, 10.02], [-5.97, 11.15, 10.13], [0.0, 0.95, 12.81], [1.99, 7.02, 12.91], [-5.97, 11.17, 12.91], [-3.98, 13.09, 13.01], [-5.97, 11.15, 15.68], [0.0, 0.64, 15.78], [0.0, 4.79, 15.78], [1.99, 6.71, 15.87], [0.0, 4.78, 18.55], [-5.97, 10.84, 18.64], [1.99, 6.7, 18.64], [-3.98, 8.62, 18.74], [1.99, 6.69, 21.41], [0.0, 4.47, 21.51], [0.0, 0.32, 21.51], [-5.97, 10.53, 21.61], [0.0, 0.33, 24.32], [1.98, 6.41, 24.44], [-5.97, 10.52, 24.4], [-3.98, 12.47, 24.34], [-5.97, 10.67, 27.18], [-0.0, 0.06, 27.34], [-0.01, 4.31, 26.99], [1.97, 6.08, 27.41], [-3.97, 5.41, 6.93], [-1.98, 3.14, 7.14], [-1.98, 7.16, 7.43], [-0.0, 0.83, 7.26], [-1.99, 7.31, 10.08], [-3.98, 5.08, 9.96], [0.0, 9.25, 10.02], [-1.99, 2.87, 10.13], [0.0, 9.24, 12.81], [-1.99, 7.02, 12.91], [-1.99, 2.88, 12.91], [0.0, 4.8, 13.01], [-1.99, 2.87, 15.68], [0.0, 8.93, 15.78], [-3.98, 4.79, 15.78], [-1.99, 6.71, 15.87], [-3.98, 4.78, 18.55], [-1.99, 2.56, 18.64], [-1.99, 6.7, 18.64], [0.0, 0.34, 18.74], [-1.99, 6.69, 21.41], [-3.98, 4.47, 21.51], [0.0, 8.61, 21.51], [-1.99, 2.25, 21.61], [-0.01, 8.62, 24.32], [-1.99, 6.41, 24.45], [-1.99, 2.23, 24.4], [-0.01, 4.18, 24.34], [-1.99, 2.36, 27.17], [-0.02, 8.36, 27.35], [-3.99, 4.31, 26.99], [-2.0, 6.05, 27.44], [2.05, 8.27, 53.56], [1.52, 6.36, 51.84], [2.05, 8.27, 50.12], [1.52, 6.38, 47.1], [0.2, 7.78, 45.38], [0.72, 9.69, 43.66], [0.19, 7.76, 40.6], [2.05, 8.33, 38.88], [0.19, 7.75, 37.16], [2.05, 8.38, 34.13], [1.52, 6.46, 32.42], [2.05, 8.38, 30.68], [-5.11, 13.24, 53.56], [-5.64, 11.33, 51.84], [-5.11, 13.24, 50.12], [-5.64, 11.35, 47.1], [0.99, 4.47, 45.38], [1.52, 6.37, 43.66], [0.99, 4.44, 40.6], [-5.11, 13.31, 38.88], [0.99, 4.44, 37.16], [-5.11, 13.35, 34.13], [-5.64, 11.44, 32.41], [-5.1, 13.34, 30.72], [0.46, 2.47, 53.56], [-0.07, 0.56, 51.84], [0.46, 2.47, 50.12], [-0.07, 0.58, 47.1], [-1.4, 1.98, 45.38], [-0.87, 3.89, 43.66], [-1.4, 1.96, 40.6], [0.46, 2.53, 38.88], [-1.4, 1.95, 37.16], [0.46, 2.58, 34.13], [-0.07, 0.67, 32.41], [0.46, 2.58, 30.69], [-1.93, 12.42, 53.56], [-2.46, 10.5, 51.84], [-1.93, 12.41, 50.12], [-2.46, 10.52, 47.1], [-3.78, 11.92, 45.38], [-3.25, 13.83, 43.66], [-3.79, 11.9, 40.6], [-1.93, 12.48, 38.88], [-3.79, 11.9, 37.16], [-1.93, 12.52, 34.13], [-2.46, 10.61, 32.41], [-1.93, 12.52, 30.7], [-4.32, 9.93, 53.56], [-4.85, 8.02, 51.84], [-4.32, 9.93, 50.12], [-4.85, 8.03, 47.1], [-6.17, 9.44, 45.38], [-5.64, 11.35, 43.66], [-6.17, 9.42, 40.6], [-4.31, 9.99, 38.88], [-6.17, 9.41, 37.16], [-4.31, 10.03, 34.13], [-4.85, 8.13, 32.41], [-4.31, 10.03, 30.68], [-6.71, 7.44, 53.56], [-3.25, 13.82, 51.84], [-6.71, 7.44, 50.12], [-3.25, 13.84, 47.1], [-4.58, 15.24, 45.38], [-0.07, 0.57, 43.66], [-4.58, 15.22, 40.6], [-6.7, 7.5, 38.88], [-4.58, 15.21, 37.16], [-6.71, 7.55, 34.13], [-3.25, 13.92, 32.42], [-6.71, 7.56, 30.7], [-1.13, 9.1, 53.56], [-1.66, 7.19, 51.84], [-1.13, 9.1, 50.12], [-1.66, 7.21, 47.1], [-2.99, 8.61, 45.38], [-2.46, 10.52, 43.66], [-2.99, 8.59, 40.6], [-1.13, 9.16, 38.88], [-2.99, 8.58, 37.16], [-1.13, 9.21, 34.12], [-1.66, 7.29, 32.41], [-1.13, 9.2, 30.68], [-3.52, 6.61, 53.56], [-4.05, 4.7, 51.84], [-3.52, 6.61, 50.12], [-4.05, 4.72, 47.1], [-5.38, 6.12, 45.38], [-4.85, 8.03, 43.66], [-5.38, 6.1, 40.6], [-3.52, 6.68, 38.88], [-5.38, 6.1, 37.16], [-3.52, 6.72, 34.13], [-4.05, 4.81, 32.41], [-3.53, 6.73, 30.7], [-0.34, 5.78, 53.56], [-0.87, 3.87, 51.84], [-0.34, 5.78, 50.12], [-0.87, 3.89, 47.1], [-2.19, 5.29, 45.38], [-1.66, 7.2, 43.66], [-2.19, 5.27, 40.6], [-0.33, 5.85, 38.88], [-2.19, 5.27, 37.16], [-0.34, 5.89, 34.13], [-0.87, 3.98, 32.41], [-0.32, 5.89, 30.7], [-2.73, 3.3, 53.56], [0.72, 9.68, 51.84], [-2.73, 3.3, 50.12], [0.72, 9.69, 47.1], [-0.6, 11.1, 45.38], [-4.05, 4.72, 43.66], [-0.6, 11.07, 40.6], [-2.72, 3.36, 38.88], [-0.6, 11.07, 37.16], [-2.73, 3.41, 34.12], [0.72, 9.78, 32.41], [-2.73, 3.41, 30.69]], "largest_force_eV_per_A": 0.022}, "run_times": ["structure search with the learned potential PET-MAD and D3 (216 atoms): 246 s on 16 vCPUs (AMD EPYC).", "r²SCAN+rVV10 potentials and edges of a bulk crystal in our DFT code, 2 runs (3 to 4 atoms): 5 to 10 s each on 16 vCPUs (AMD EPYC).", "HSE06 band edges of a bulk crystal in our DFT code, 2 runs (3 to 4 atoms): 7 to 15 s each on 16 vCPUs (AMD EPYC, Intel Xeon).", "r²SCAN+rVV10 relaxation of a slab in our DFT code, 3 runs (96 to 216 atoms): 54 to 1,427 s each on 16 vCPUs (Intel Xeon).", "r²SCAN+rVV10 single point of a slab in our DFT code, 3 runs (96 to 216 atoms): 165 to 320 s each on 16 vCPUs (AMD EPYC, Intel Xeon)."]}